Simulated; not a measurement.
{"series": "Local modes of N_P–H_i in zinc-blende InP, by charge", "what_changes": "the charge", "about": "These values are gathered from the members' own records, and the series may have further members that aren't given here. A pair of members is compared in the methods that have both. The methods disagree on it if two put it in opposite orders, each by more than any stated margin, and it's otherwise too close to tell if one is within that margin. Signs are counted likewise. A percentage is null where the mean size is within the margin. Agreement between methods doesn't show that they're right.", "quantities": [{"quantity": "the harmonic wavenumber of the highest local vibrational mode of the defect's light atoms and their neighbours, in cm⁻¹", "methods_and_checks": ["Plane-wave PAW DFT in VASP, by finite displacements, in cells of 64 to 224 sites. Each method relaxes the defect itself, on one fixed lattice. A mode counts as local only outside the host's phonon bands, so a defect with none may still vibrate faster than one whose mode lies in a gap between them. Another method's value is for the mode that is highest in r²SCAN, though it may not be that method's own highest. It's r²SCAN's value times their ratio, which may be from a smaller cell or fewer k-points. A small v is a vacancy. For modes of H, r²SCAN passed a check against 43 measured lines, mostly stretches, in Si, Ge, III–V and II–VI compounds and oxides. Taking the anharmonic fundamental where one is given, it was 3.3% off on average and 12% at worst, and its changes between defects in one host were 15% off, with the right sign in all 61 that were over 3%. Ten of those stretches have only a harmonic value, which was 5% too high on average. With the same anharmonic shifts, HSE06 was about 4% off (mostly too high), PBEsol 6% (mostly too low) and RPBE 3%."], "members": [{"member": "0", "note": "In r²SCAN it lies 795% above the host's phonon bands. The light atom with the largest share is H (93%), which is nearest to N at 1.04 Å.", "r²SCAN": 3053.0, "HSE06": 3180.0, "PBEsol": 3001.0, "RPBE": 3038.0}, {"member": "+1", "note": "In r²SCAN it lies 876% above the host's phonon bands. The light atom with the largest share is H (94%), which is nearest to N at 1.03 Å.", "r²SCAN": 3332.0, "HSE06": 3408.0, "PBEsol": 3242.0, "RPBE": 3280.0}], "agreement": {"margin": 10.0, "all methods": {"on_each_member's_sign": {"agree": 2, "disagree": 0}, "on_each_pair's_order": {"agree": 1, "disagree": 0}}, "HSE06 against r²SCAN": {"on_each_member's_sign": {"agree": 2, "disagree": 0}, "on_each_pair's_order": {"agree": 1, "disagree": 0}, "mean_difference": 102.0, "mean_absolute_difference_as_percent_of_the_mean_size": 3.2, "mean_absolute_difference_in_changes_between_members_as_percent_of_their_mean_size": 18.3}, "PBEsol against r²SCAN": {"on_each_member's_sign": {"agree": 2, "disagree": 0}, "on_each_pair's_order": {"agree": 1, "disagree": 0}, "mean_difference": -71.0, "mean_absolute_difference_as_percent_of_the_mean_size": 2.2, "mean_absolute_difference_in_changes_between_members_as_percent_of_their_mean_size": 13.6}, "RPBE against r²SCAN": {"on_each_member's_sign": {"agree": 2, "disagree": 0}, "on_each_pair's_order": {"agree": 1, "disagree": 0}, "mean_difference": -33.5, "mean_absolute_difference_as_percent_of_the_mean_size": 1.0, "mean_absolute_difference_in_changes_between_members_as_percent_of_their_mean_size": 13.3}}}]}